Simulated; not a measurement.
{"title": "O dissolved in CoSi₂, between its sites and at its vacancies", "series": ["Light impurities in CoSi₂, at Co vacancies", "Light impurities in CoSi₂, at Si vacancies", "Light impurities in CoSi₂, between the sites", "O in silicides, at vacancies", "O in silicides, between the sites"], "method": "Plane-wave PAW DFT in VASP 6.6.1, in a neutral periodic cell of the ideal crystal, of fixed size, with no spin–orbit coupling. The supercells have no spin, though PBEsol tested the guest's main structures for a moment. The learned potentials PET-MAD-S 1.6 and PET-OMAD-S 1.0 proposed structures and shaped the optimiser's steps, and give none of the values. r²SCAN relaxed them with quicker settings: a coarse 2×2×2 k-mesh, a smearing of 0.2 eV, a cutoff of 400 eV, and softer PAW datasets, some with fewer semicore shells. Those also gave the guest's force constants, by central differences with the host held still. Its final energies are single points at 500 eV, with the recommended or harder datasets, on a 4×4×4 mesh in the coarse mesh's density (Harris's energy), extrapolated from a smearing of 0.1 eV to none. For those each structure was given any symmetry that it had within 0.1 Å, and stretched to those datasets' lattice, which was relaxed at 800 eV. r²SCAN+rVV10, PBEsol and RPBE gave single points at those structures on the coarse mesh, stretched to each one's own lattice (for r²SCAN+rVV10 only to first order, by the pressure), and take r²SCAN's correction for the mesh and its force constants. Each relaxed its own gases and elements.", "search": "Each potential relaxed the guest from starts all over the crystal and within 2.8 Å of each vacancy, and shook the lowest forms. Forms with a neighbour of another element in the vacancy, and the guest at that neighbour's site, were also sought. r²SCAN screened the unlike low ones by single points, and relaxed the likeliest. A lower form can be missed, and the guest meets no other defect or guest. Twenty random cases were searched again, harder and from another seed but with the same potentials. They gave no lower interstitial, and one trap that was 0.04 eV lower. ", "definitions": "A solution energy is that of putting one guest atom in the crystal, in the lowest form found, and is positive where that costs energy. It's static unless it has the zero-point energies, of the guest and the gas alone. At a vacancy the guest may take the empty site or lie beside it, and the removed atom joins its own pure element (hexagonal close-packed Co; diamond-cubic Si), so those energies are lower in a crystal that is poor in that element, and the sites are not for one equilibrium. A binding energy is that gained when an interstitial guest meets a vacancy that is already there. A solubility is the guests per host atom in equilibrium with 1 bar of each named gas, for an ideal gas and guests that don't meet. Above about −2 it only says how far the guest's activity must fall for the solution to be dilute, and any compound that the guest forms with the host would cap it. Values at a temperature count the guest's own harmonic vibrations and its equivalent places, but not the host's vibrations, expansion, melting or changes of phase, which can be worth a decade or two. A relaxation volume is the defect's swelling of the crystal at a fixed shape: the rise in the cell's pressure times its volume, over the bulk modulus for an even scaling of the perfect crystal. A free crystal's can differ much where the crystal is anisotropic or its atoms shift under pressure, and a small one even in sign. The strain energy is roughly what the even swelling would release, and hasn't been taken off.", "known_errors": "We found no sound measurement for this sort of guest and host, so these values are unchecked. In tests, a still finer mesh moved solution and binding energies by up to 0.07 eV (6%) in eight cases, harder datasets at 600 eV by up to 0.04 eV (1%) in six, and a self-consistent density moved five solution energies by up to 0.03 eV (1%). Seventeen metals' vacancies were within 3% of a second program's. The fine mesh's own correction can be 0.6 eV (20 to 60%), so the other methods, which borrow it, aren't wholly independent. The cell's size wasn't tested. Relaxation volumes come from the coarse mesh, and were up to 12% off for five interstitials, and probably about 20% for copper's vacancy, though one doubtful test gave 50%.", "doubts": ["Some of these results are doubtful; see the notes after them."], "host": {"name": "CoSi₂", "structure": "fluorite", "space_group": "Fm-3m (225)", "r²SCAN lattice constants, Å": [5.314, 5.314, 5.314], "r²SCAN bulk modulus, under a uniform stretch with no relaxation, GPa": 198, "supercell": "192 sites, about 15 Å or more from their images", "formation energy, eV per atom": {"r²SCAN": -0.42, "r²SCAN+rVV10": -0.43, "PBEsol": -0.58, "RPBE": -0.42}, "r²SCAN mean Bader charges, e": {"Co": -1.23, "Si": 0.62}}, "forms": {"as an interstitial": {"solution energy, eV": {"from O₂ gas": {"static": {"r²SCAN": -1.03, "r²SCAN+rVV10": -1.13, "PBEsol": -1.0, "RPBE": -0.58}, "with zero-point energies": {"r²SCAN": -1.01, "r²SCAN+rVV10": -1.11, "PBEsol": -0.97, "RPBE": -0.55}}, "from H₂O, leaving H₂": {"static": {"r²SCAN": 1.46, "r²SCAN+rVV10": 1.36, "PBEsol": 1.64, "RPBE": 1.79}, "with zero-point energies": {"r²SCAN": 1.23, "r²SCAN+rVV10": 1.13, "PBEsol": 1.41, "RPBE": 1.57}}}, "agreement": "r²SCAN, r²SCAN+rVV10, PBEsol and RPBE put the static solution energy from O₂ gas from -1.13 to -0.58 eV, a spread of 53% of r²SCAN's value.", "log₁₀ of the solubility in this form": {"under O₂": {"100 °C": {"r²SCAN": 10.1, "r²SCAN+rVV10": 11.5, "PBEsol": 9.8, "RPBE": 3.9}, "400 °C": {"r²SCAN": 4.1, "r²SCAN+rVV10": 4.8, "PBEsol": 3.9, "RPBE": 0.7}, "800 °C": {"r²SCAN": 1.4, "r²SCAN+rVV10": 1.9, "PBEsol": 1.3, "RPBE": -0.7}}, "under H₂O and H₂": {"100 °C": {"r²SCAN": -18.2, "r²SCAN+rVV10": -16.8, "PBEsol": -20.6, "RPBE": -22.8}, "400 °C": {"r²SCAN": -10.4, "r²SCAN+rVV10": -9.7, "PBEsol": -11.7, "RPBE": -13.0}, "800 °C": {"r²SCAN": -6.7, "r²SCAN+rVV10": -6.2, "PBEsol": -7.5, "RPBE": -8.3}}}, "r²SCAN's lowest form": {"form": "The guest lies 0.97 Å from the nearest site, which is one of Co. Site with no atom of its own within 0.7 Å: Co (1.0 Å from the guest). An atom of Co (3.3 Å from the guest) lies off the sites, or shares one.", "guest's nearest atoms' distances, Å": {"Si": [1.73, 1.73]}, "guest's Bader charge, e": -1.64, "guest's Bader volume, Å³": 12.4, "quanta of the guest's vibrations, meV": [29, 57, 67], "relaxation volume, Å³": 8.7, "strain energy of the fixed cell, eV": 0.02, "atoms around the guest (x y z from it, Å)": "Si 0.81 -1.36 -0.69; Si 0.81 1.36 -0.69; Si -2.06 -1.45 -0.72; Si -2.06 1.45 -0.72; Si 0.87 -1.47 2.19; Si 0.87 1.47 2.19; Co 2.13 0.00 -1.99; Si -2.03 -1.43 2.13; Si -2.03 1.43 2.13; Co -0.60 0.00 3.23; Co -0.61 -2.64 -1.89; Co -0.61 2.64 -1.89; Co 2.01 -2.62 0.74; Co 2.01 2.62 0.74"}, "other low forms": [{"static energy over that form, eV": {"r²SCAN": 0.04, "r²SCAN+rVV10": 0.05, "PBEsol": 0.08, "RPBE": 0.04}, "in r²SCAN": {"form": "The guest lies 1.33 Å from the nearest site, which is one of Si.", "guest's nearest atoms' distances, Å": {"Si": [1.65, 1.65], "Co": [1.98, 1.98]}, "guest's Bader charge, e": -1.64, "guest's Bader volume, Å³": 10.0, "quanta of the guest's vibrations, meV": [18, 62, 108], "relaxation volume, Å³": 10.0, "strain energy of the fixed cell, eV": 0.03, "atoms around the guest (x y z from it, Å)": "Si 0.00 -1.65 0.00; Si 0.00 1.65 0.00; Co -1.40 0.00 1.40; Co 1.40 0.00 -1.40; Si -0.01 1.37 2.69; Si -2.69 1.37 0.01; Si 2.69 -1.37 -0.01; Si 0.01 -1.37 -2.69; Si 2.69 1.37 -0.01; Si 0.01 1.37 -2.69; Si -0.01 -1.37 2.69; Si -2.69 -1.37 0.01; Co -1.33 -2.69 -1.33; Co 1.33 -2.69 1.33; Co 1.33 2.69 1.33; Co -1.33 2.69 -1.33"}}, {"static energy over that form, eV": {"r²SCAN": 0.11, "r²SCAN+rVV10": 0.1, "PBEsol": 0.04, "RPBE": 0.07}, "in r²SCAN": {"form": "The guest lies 1.08 Å from the nearest site, which is one of Co. Site with no atom of its own within 0.7 Å: Co (1.1 Å from the guest). An atom of Co (3.0 Å from the guest) lies off the sites, or shares one.", "guest's nearest atoms' distances, Å": {"Si": [1.69, 1.71]}, "guest's Bader charge, e": -1.64, "guest's Bader volume, Å³": 12.0, "quanta of the guest's vibrations, meV": [25, 58, 81], "relaxation volume, Å³": 7.5, "strain energy of the fixed cell, eV": 0.01, "atoms around the guest (x y z from it, Å)": "Si -0.74 -0.74 -1.32; Si -0.66 -0.66 1.43; Si 2.19 -0.66 -1.29; Si -0.66 2.19 -1.29; Si 2.22 -0.65 1.56; Si -0.65 2.22 1.56; Co -2.01 -2.01 0.13; Co 0.79 0.79 2.79; Si 2.10 2.10 -1.17; Co 0.76 -1.89 -2.51; Co -1.89 0.76 -2.51; Si 2.13 2.13 1.44; Co -1.80 0.75 2.79; Co 0.75 -1.80 2.79"}}]}, "at the Co vacancy": {"lone vacancy's formation energy, eV": {"r²SCAN": 2.1, "r²SCAN+rVV10": 2.1, "PBEsol": 2.3, "RPBE": 2.07}, "solution energy, with the making of the vacancy, eV": {"from O₂ gas": {"static": {"r²SCAN": -0.16, "r²SCAN+rVV10": -0.23, "PBEsol": 0.16, "RPBE": 0.34}, "with zero-point energies": {"r²SCAN": -0.14, "r²SCAN+rVV10": -0.21, "PBEsol": 0.18, "RPBE": 0.37}}, "from H₂O, leaving H₂": {"static": {"r²SCAN": 2.33, "r²SCAN+rVV10": 2.26, "PBEsol": 2.79, "RPBE": 2.71}, "with zero-point energies": {"r²SCAN": 2.1, "r²SCAN+rVV10": 2.03, "PBEsol": 2.57, "RPBE": 2.49}}}, "binding energy, eV": {"static": {"r²SCAN": 1.23, "r²SCAN+rVV10": 1.2, "PBEsol": 1.14, "RPBE": 1.15}, "with zero-point energies": {"r²SCAN": 1.23, "r²SCAN+rVV10": 1.2, "PBEsol": 1.14, "RPBE": 1.15}}, "agreement": "r²SCAN, r²SCAN+rVV10, PBEsol and RPBE put the static binding energy from 1.14 to 1.23 eV, a spread of 7% of r²SCAN's value.", "log₁₀ of the vacancies per host atom that would trap half of the guests": {"100 °C": {"r²SCAN": -16.8, "r²SCAN+rVV10": -16.4, "PBEsol": -15.5, "RPBE": -15.7}, "400 °C": {"r²SCAN": -9.3, "r²SCAN+rVV10": -9.1, "PBEsol": -8.6, "RPBE": -8.7}, "800 °C": {"r²SCAN": -5.8, "r²SCAN+rVV10": -5.7, "PBEsol": -5.3, "RPBE": -5.4}}, "in r²SCAN": {"form": "The guest lies 1.0 Å from the nearest site, which is one of Co. Site with no atom of its own within 0.7 Å: Co (1.0 Å from the guest).", "guest's nearest atoms' distances, Å": {"Si": [1.72, 1.72]}, "guest's Bader charge, e": -1.64, "guest's Bader volume, Å³": 12.2, "quanta of the guest's vibrations, meV": [26, 55, 69], "relaxation volume, Å³": 4.5, "strain energy of the fixed cell, eV": 0.01, "atoms around the guest (x y z from it, Å)": "Si 1.38 0.73 0.73; Si -1.38 0.73 0.73; Si -1.43 0.72 -2.16; Si 1.43 0.72 -2.16; Si -1.43 -2.16 0.72; Si 1.43 -2.16 0.72; Co 0.00 2.04 2.04; Si 1.30 -2.06 -2.06; Si -1.30 -2.06 -2.06; Co 2.63 -0.71 1.92; Co -2.63 1.92 -0.71; Co 2.63 1.92 -0.71; Co -2.63 -0.71 1.92"}}, "at the Si vacancy": {"lone vacancy's formation energy, eV": {"r²SCAN": 2.34, "r²SCAN+rVV10": 2.45, "PBEsol": 2.59, "RPBE": 2.0}, "solution energy, with the making of the vacancy, eV": {"from O₂ gas": {"static": {"r²SCAN": 0.88, "r²SCAN+rVV10": 0.89, "PBEsol": 1.06, "RPBE": 0.94}, "with zero-point energies": {"r²SCAN": 0.92, "r²SCAN+rVV10": 0.93, "PBEsol": 1.1, "RPBE": 0.98}}, "from H₂O, leaving H₂": {"static": {"r²SCAN": 3.37, "r²SCAN+rVV10": 3.38, "PBEsol": 3.7, "RPBE": 3.31}, "with zero-point energies": {"r²SCAN": 3.15, "r²SCAN+rVV10": 3.16, "PBEsol": 3.49, "RPBE": 3.1}}}, "binding energy, eV": {"static": {"r²SCAN": 0.42, "r²SCAN+rVV10": 0.42, "PBEsol": 0.52, "RPBE": 0.48}, "with zero-point energies": {"r²SCAN": 0.42, "r²SCAN+rVV10": 0.41, "PBEsol": 0.52, "RPBE": 0.47}}, "agreement": "r²SCAN, r²SCAN+rVV10, PBEsol and RPBE put the static binding energy from 0.42 to 0.52 eV, a spread of 24% of r²SCAN's value.", "log₁₀ of the vacancies per host atom that would trap half of the guests": {"100 °C": {"r²SCAN": -5.5, "r²SCAN+rVV10": -5.4, "PBEsol": -6.7, "RPBE": -6.2}, "400 °C": {"r²SCAN": -2.9, "r²SCAN+rVV10": -2.9, "PBEsol": -3.5, "RPBE": -3.3}, "800 °C": {"r²SCAN": -1.7, "r²SCAN+rVV10": -1.6, "PBEsol": -2.0, "RPBE": -1.9}}, "in r²SCAN": {"form": "The guest lies 1.12 Å from the nearest site, which is one of Si. Site with no atom of its own within 0.7 Å: Si (1.1 Å from the guest).", "guest's nearest atoms' distances, Å": {"Si": [1.66], "Co": [1.93, 1.93]}, "guest's Bader charge, e": -1.38, "guest's Bader volume, Å³": 11.3, "quanta of the guest's vibrations, meV": [23, 70, 75], "relaxation volume, Å³": 2.8, "strain energy of the fixed cell, eV": 0.0, "atoms around the guest (x y z from it, Å)": "Si -1.66 0.00 0.00; Co -0.13 -1.36 -1.36; Co -0.13 1.36 1.36; Si 1.16 2.71 -0.01; Si 1.16 0.01 -2.71; Si 1.16 -0.01 2.71; Si 1.16 -2.71 0.01; Co 2.46 -1.31 1.31; Co 2.46 1.31 -1.31; Si -1.55 -0.02 -2.68; Si -1.55 2.68 0.02; Si -1.55 -2.68 -0.02; Si -1.55 0.02 2.68; Co -2.85 1.32 -1.32; Co -2.85 -1.32 1.32"}}}, "notes_on_the_results": {"doubts": ["In the lowest interstitial at least one of the host's atoms has left its own site, which may take a high barrier. The values assume that such an atom stays near, though it may go off altogether and leave the guest with a vacancy."]}, "run_times": ["a perfect crystal, relaxed in r²SCAN in VASP, 4 runs (2 to 3 atoms): 62 to 189 s each on 32 vCPUs (AMD EPYC, Intel Xeon).", "a perfect crystal, relaxed in PBEsol in VASP, 3 runs (2 to 3 atoms): 34 to 140 s each on 32 vCPUs (AMD EPYC).", "a perfect crystal, relaxed in RPBE in VASP, 3 runs (2 to 3 atoms): 33 to 172 s each on 32 vCPUs (AMD EPYC, Intel Xeon).", "a perfect crystal, relaxed in r²SCAN+rVV10 in VASP, 3 runs (2 to 3 atoms): 77 to 237 s each on 32 vCPUs (AMD EPYC, Intel Xeon).", "a reference gas, relaxed in r²SCAN in VASP, with its vibrations, 3 runs (2 to 3 atoms): 197 to 478 s each on 16 vCPUs (AMD EPYC).", "a reference gas, relaxed in PBEsol in VASP, with its vibrations, 3 runs (2 to 3 atoms): 195 to 297 s each on 16 vCPUs (AMD EPYC, Intel Xeon).", "a reference gas, relaxed in RPBE in VASP, with its vibrations, 3 runs (2 to 3 atoms): 90 to 297 s each on 16 vCPUs (AMD EPYC, Intel Xeon).", "a reference gas, relaxed in r²SCAN+rVV10 in VASP, with its vibrations, 3 runs (2 to 3 atoms): 550 to 1,077 s each on 16 vCPUs (AMD EPYC).", "single points in r²SCAN and r²SCAN+rVV10 in VASP, with Bader charges by critic2, and r²SCAN's levels on the fine mesh, 12 runs (191 to 193 atoms): 5,334 to 17,593 s each on 32 vCPUs (AMD EPYC, Intel Xeon).", "a PBEsol single point in VASP, on the coarse mesh, 12 runs (191 to 193 atoms): 1,694 to 3,144 s each on 16 vCPUs (AMD EPYC, Intel Xeon).", "a RPBE single point in VASP, on the coarse mesh, 12 runs (191 to 193 atoms): 2,074 to 6,365 s each on 16 vCPUs (AMD EPYC, Intel Xeon).", "a search with a learned potential, with no result as it ran out of memory, 5 runs: 59 to 156 s each on 8 vCPUs (AMD EPYC).", "a search for forms and paths with the learned potential PET-MAD-S 1.6, which only proposes structures (193 atoms): 3,211 s on 32 vCPUs (AMD EPYC).", "a search for forms and paths with the learned potential PET-OMAD-S 1.0, which only proposes structures (193 atoms): 1,958 s on 8 vCPUs (AMD EPYC).", "the choice of the next runs, with any further paths from the learned potential PET-MAD-S 1.6, 11 runs: 3 to 764 s each on 4 vCPUs (AMD EPYC, Intel Xeon).", "a r²SCAN single point in VASP, to screen a proposed structure, 55 runs (191 to 193 atoms): 1,774 to 9,854 s each on 16 vCPUs (AMD EPYC, Intel Xeon).", "a r²SCAN relaxation in VASP, with the guest's force constants, 11 runs (192 to 193 atoms): 4,835 to 13,910 s each on 32 vCPUs (AMD EPYC, Intel Xeon).", "a r²SCAN search for a saddle in VASP, with the guest's force constants and a descent to its ends, 5 runs (193 atoms): 6,376 to 28,923 s each on 32 vCPUs (AMD EPYC, Intel Xeon).", "PBEsol single points in VASP, with and without spin, 4 runs (192 to 193 atoms): 5,336 to 5,662 s each on 16 vCPUs (AMD EPYC, Intel Xeon).", "a search with a learned potential, with no result as it ran out of memory, 2 runs: 82 to 89 s each on 4 vCPUs (AMD EPYC).", "a search for single sites' forms with the learned potential PET-MAD-S 1.6, which only proposes structures, 2 runs (191 atoms): 384 to 643 s each on 16 vCPUs (Intel Xeon).", "a search for single sites' forms with the learned potential PET-OMat-S 1.0, which only proposes structures, 2 runs (191 atoms): 267 to 574 s each on 4 vCPUs (AMD EPYC).", "a r²SCAN relaxation in VASP, 2 runs (191 atoms): 3,401 to 6,177 s each on 32 vCPUs (AMD EPYC).", "a search for the guest's forms at a vacancy with the learned potential PET-MAD-S 1.6, which only proposes structures, 4 runs (192 atoms): 325 to 560 s each on 32 vCPUs (AMD EPYC, Intel Xeon).", "a search for the guest's forms at a vacancy with the learned potential PET-OMAD-S 1.0, which only proposes structures, 2 runs (192 atoms): 401 to 792 s each on 8 vCPUs (AMD EPYC)."]}